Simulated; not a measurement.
{"material": "P-3m1 CaMg₂Bi₂(0001) on R-3m CuAlO₂(01-12)", "family": "junctions of semiconductors and insulators", "design": {"substrate": "CuAlO2", "film": "CaMg2Bi2", "fit": 1}, "method": "One abrupt interface between two stoichiometric slabs in vacuum, at 0 K, with the film strained to the substrate. Indices are on the axes of each space group's standard setting. Each crystal was relaxed beforehand in r²SCAN+rVV10 in VASP. The learned potential PET-MAD ranked its faces and endings, and with D3 chose the arrangement, and but for magnetic metals and some other magnets set the film's thinning and inner displacements and each slab's far face, which DFT holds as they are. r²SCAN+rVV10 in our DFT code (PAW, 480 eV, dipole correction) relaxed up to 6 Å on each side of the interface, and the same atoms of each slab alone, for up to three pairs of endings. The values are those of the pair with the highest work of separation less the cost of its two cuts, which is the potential's less what the bare slabs gain in DFT. Band edges are those of the unstrained bulk crystals in HSE06, plus any spin–orbit shift, lined up by the atoms' potentials in each slab's middle, and followed to the interface along any field there. The spin–orbit shifts of CaMg₂Bi₂ are HSE06's own, on that build. They're how far the whole zone's edges move, against the mean potential, when the coupling is turned on. The spin–orbit shifts of CuAlO₂ are from r²SCAN in VASP.", "check_against_measurements": {"summary": "The valence offsets were compared with published measurements on 103 pairs, whatever face was measured, and the conduction offsets on 40, many of them derived from measured gaps. They were 0.91 and 0.93 eV off (root mean square). Half of the valence offsets were within 0.38 eV, but 19 missed by over 1 eV, and the worst by 3.9 eV. Sorted afterwards, those with a face that is said to be made neutral by a partly filled plane, or with a warning of a field, did no better than predicting no change, and those with a gap of over 6 eV were about 1.2 eV off. The work and the dipole are unchecked. About a fifth of the library was added after this comparison: most of its magnets, ordered alloys and semimetals, every crystal of over 24 atoms, and those with Pr, Nd or a noble gas.", "properties": {"valence offset": {"bar": "missed, with a mean error in a change of 0.92 eV, against a bar of 0.35 and 1.76 for predicting no change", "least_change_taken_as_resolved": "0.95 eV"}, "conduction offset": {"bar": "missed, with a mean error in a change of 0.70 eV, against a bar of 0.35 and 1.42 for predicting no change", "least_change_taken_as_resolved": "0.95 eV"}}}, "known_limit": "Our DFT code often warns that a k-mesh, which is shifted off Γ, lacks the crystal's symmetry. For 107 bulk crystals with that warning, the HSE06 gaps were within 0.1 eV of VASP's. Its effect on the slabs is untested.", "warnings": ["Nothing tests how far the two crystals would react in time, or whether this interface could be grown. Other faces, endings or oxygen contents can give very different values."], "caution": "Some of these results are doubtful; see the notes after them.", "substrate": {"formula": "CuAlO2", "space_group": "R-3m", "lattice_lengths_A": [2.834, 2.834, 16.945], "face": "(01-12)", "cells_in_the_ending": 1, "outer_planes_before_relaxing": "O, CuAl at 0.5 Å, O at 1.0 Å, O at 2.4 Å", "on_the_relaxed_bare_face": "each element's outermost atom lies at a depth of 0.0 Å for O, 0.5 Å for Cu and 0.6 Å for Al", "hse06_gap_eV": 3.49, "r2scan_rvv10_gap_without_spin_orbit_coupling_eV": 2.24, "spin_orbit_coupling_included": true, "bare_ionisation_energy_eV": 5.92, "bare_electron_affinity_eV": 2.43}, "film": {"formula": "CaMg2Bi2", "space_group": "P-3m1", "lattice_lengths_A": [4.734, 4.734, 7.651], "face": "(0001)", "cells_in_the_ending": 1, "outer_planes_before_relaxing": "Mg, Bi at 1.0 Å, Ca at 2.8 Å", "on_the_relaxed_bare_face": "each element's outermost atom lies at a depth of 0.0 Å for Mg, 0.6 Å for Bi and 2.6 Å for Ca", "note": "The lattice lengths are the unstrained crystal's, and the bare levels the strained film's.", "hse06_gap_eV": 0.5, "r2scan_rvv10_gap_without_spin_orbit_coupling_eV": 1.05, "spin_orbit_coupling_included": true, "bare_ionisation_energy_eV": 3.38, "bare_electron_affinity_eV": 2.88}, "fit": "5 cells of CaMg₂Bi₂(0001) on 6 of CuAlO₂(01-12), with [1-100] along [4-1-3-1], in 100.0 Å² and 267 atoms; the film is strained by +4.2% and −1.1% in the plane and −0.9% along its normal", "values": {"valence_offset_eV": 2.85, "conduction_offset_eV": -0.14, "work_of_separation_J_per_m2": 0.74, "shortest_distance_across_A": 2.08, "interface_dipole_eV": 0.31, "alignment": "between types I and II, as the two conduction edges are nearly level"}, "standard_errors": {}, "definitions": {"valence_offset_eV": "The film's valence edge less the substrate's.", "conduction_offset_eV": "The film's conduction edge less the substrate's.", "work_of_separation_J_per_m2": "The energy to part the interface into two relaxed slabs, with the film still strained.", "shortest_distance_across_A": "The shortest distance between an atom of the substrate and one of the film.", "interface_dipole_eV": "How far joining raises the film's levels against the substrate's, from where a common vacuum level puts them."}, "search": ["the learned potential PET-MAD, with D3's dispersion, relaxed 32 placings, and has a work of separation of 0.72 J/m² for this one", "CuAlO₂ ends, before relaxing and in one cell of its face, in O, CuAl at 0.5 Å, O at 1.0 Å, O at 2.4 Å", "CaMg₂Bi₂ ends, before relaxing and in one cell of its face, in Mg, Bi at 1.0 Å, Ca at 2.8 Å"], "other_endings": [], "bonding": "shortest distance across 2.08 Å (Mg–O, the film's atom first); contacts within 1.17 times their covalent radii and 0.7 Å of both atoms' shortest: Mg–O 4.0 per nm² at 2.08–2.19 Å, Mg–Cu 2.0 per nm² at 2.71–2.91 Å, Mg–Al 1.0 per nm² at 2.77 Å, Bi–Cu 1.0 per nm² at 3.04 Å", "structure": {"cell_A": [[5.669, 5.881, 0.0], [-11.337, 5.881, 0.0], [0.0, 0.0, 53.76]], "symbols": "O Cu Al O O Cu Al O O Cu Al O O Cu Al O O Cu Al O O Cu Al O O Cu Al O O Cu Al O O Cu Al O O Cu Al O O Cu Al O O Cu Al O O Cu Al O O Cu Al O O Cu Al O O Cu Al O O Cu Al O O Cu Al O O Cu Al O O Cu Al O O Cu Al O O Cu Al O O Cu Al O O Cu Al O O Cu Al O O Cu Al O O Cu Al O O Cu Al O O Cu Al O O Cu Al O O Cu Al O O Cu Al O O Cu Al O O Cu Al O O Cu Al O O Cu Al O O Cu Al O O Cu Al O O Cu Al O O Cu Al O O Cu Al O O Cu Al O O Cu Al O O Cu Al O O Cu Al O O Cu Al O O Cu Al O O Cu Al O Mg Bi Ca Bi Mg Mg Bi Ca Bi Mg Mg Bi Ca Bi Mg Mg Bi Ca Bi Mg Mg Bi Ca Bi Mg Mg Bi Ca Bi Mg Mg Bi Ca Bi Mg Mg Bi Ca Bi Mg Mg Bi Ca Bi Mg Mg Bi Ca Bi Mg Mg Bi Ca Bi Mg Mg Bi Ca Bi Mg Mg Bi Ca Bi Mg Mg Bi Ca Bi Mg Mg Bi Ca Bi Mg", "substrate_atoms": 192, "positions_from_the_learned_potential_A": [[-7.09, 8.7, 6.89], [-7.09, 6.91, 7.37], [2.83, 3.79, 7.45], [4.25, 5.09, 7.8], [2.83, 3.54, 9.28], [-8.5, 7.63, 9.76], [4.25, 4.71, 9.73], [2.83, 5.85, 10.23], [-7.09, 10.14, 11.58], [-7.09, 8.35, 12.09], [2.83, 5.41, 12.09], [-7.09, 6.56, 12.61], [2.83, 4.94, 13.93], [2.83, 3.15, 14.45], [-7.09, 6.09, 14.45], [-8.5, 7.24, 14.97], [4.25, 5.62, 16.29], [-7.09, 9.71, 16.81], [-8.5, 6.77, 16.81], [-7.09, 7.92, 17.33], [-8.5, 6.3, 18.65], [2.83, 4.51, 19.16], [-7.09, 7.45, 19.16], [-8.5, 8.6, 19.69], [-7.09, 7.0, 21.04], [4.25, 5.22, 21.5], [-8.51, 8.14, 21.52], [-7.07, 9.31, 21.98], [-8.5, 7.74, 23.48], [-8.52, 5.9, 23.9], [-7.1, 8.99, 23.78], [2.86, 4.19, 24.26], [-4.25, 8.7, 6.89], [-4.25, 6.91, 7.37], [-5.67, 9.67, 7.45], [-4.25, 10.97, 7.8], [-5.67, 9.42, 9.28], [-5.67, 7.63, 9.76], [-4.25, 10.59, 9.73], [-5.67, 11.73, 10.23], [-4.25, 10.14, 11.58], [-4.25, 8.35, 12.09], [-5.67, 11.29, 12.09], [-4.25, 6.56, 12.61], [-5.67, 10.82, 13.93], [-5.67, 9.03, 14.45], [-4.25, 6.09, 14.45], [-5.67, 7.24, 14.97], [-9.92, 5.62, 16.29], [-4.25, 9.71, 16.81], [-5.67, 6.77, 16.81], [-4.25, 7.92, 17.33], [-5.67, 6.3, 18.65], [-5.67, 10.4, 19.16], [-4.25, 7.45, 19.16], [-5.67, 8.6, 19.69], [-4.25, 7.01, 21.02], [-9.92, 5.23, 21.53], [-5.67, 8.14, 21.52], [-4.25, 9.33, 22.02], [-5.66, 7.75, 23.41], [-5.64, 5.97, 24.11], [-4.23, 8.97, 23.82], [-5.67, 9.89, 24.59], [-1.42, 8.7, 6.89], [-1.42, 6.91, 7.37], [-2.83, 9.67, 7.45], [-7.09, 5.09, 7.8], [-2.84, 9.42, 9.28], [-2.83, 7.63, 9.76], [-7.09, 4.71, 9.73], [-8.5, 5.85, 10.23], [-7.09, 4.25, 11.58], [-1.42, 8.35, 12.09], [-8.5, 5.41, 12.09], [-1.42, 6.56, 12.61], [-8.5, 4.94, 13.93], [-2.83, 9.03, 14.45], [-1.42, 6.09, 14.45], [-2.83, 7.24, 14.97], [-7.09, 5.62, 16.29], [-7.09, 3.83, 16.81], [-2.83, 6.77, 16.81], [-1.42, 7.92, 17.33], [-2.83, 6.3, 18.65], [-8.5, 4.51, 19.16], [-1.42, 7.45, 19.16], [-2.84, 8.61, 19.68], [-1.42, 6.99, 21.02], [-7.09, 5.21, 21.5], [-2.83, 8.15, 21.49], [-1.42, 9.3, 21.98], [-2.85, 7.74, 23.39], [-2.89, 5.92, 23.74], [-1.4, 8.88, 23.77], [-2.76, 9.95, 24.46], [1.42, 2.82, 6.89], [-9.92, 6.91, 7.37], [-0.0, 3.79, 7.45], [1.42, 5.09, 7.8], [-0.0, 3.54, 9.28], [0.0, 1.75, 9.76], [1.42, 4.71, 9.73], [-0.0, 5.85, 10.23], [1.42, 4.25, 11.58], [1.42, 2.47, 12.09], [-0.0, 5.41, 12.09], [-9.92, 6.56, 12.61], [0.0, 4.94, 13.93], [0.0, 3.15, 14.45], [-9.92, 6.09, 14.45], [-0.0, 1.36, 14.97], [1.42, 5.62, 16.29], [1.42, 3.83, 16.81], [0.0, 0.89, 16.81], [1.42, 2.04, 17.33], [0.0, 0.42, 18.65], [-0.0, 4.51, 19.16], [1.42, 1.57, 19.16], [-0.01, 2.72, 19.7], [-9.92, 7.0, 21.04], [1.42, 5.21, 21.49], [-0.01, 2.26, 21.55], [1.41, 3.42, 21.99], [0.03, 1.82, 23.5], [-11.3, 5.88, 24.04], [1.42, 3.17, 23.81], [0.02, 4.13, 24.41], [-4.25, 2.82, 6.89], [1.42, 6.91, 7.37], [-5.67, 3.79, 7.45], [-4.25, 5.09, 7.8], [-5.67, 3.54, 9.28], [0.0, 7.63, 9.76], [-4.25, 4.71, 9.73], [-5.67, 5.85, 10.23], [-4.25, 4.25, 11.58], [-4.25, 2.47, 12.09], [-5.67, 5.41, 12.09], [1.42, 6.56, 12.61], [-5.67, 4.94, 13.93], [-5.67, 3.15, 14.45], [1.42, 6.09, 14.45], [0.0, 7.24, 14.97], [-4.25, 5.62, 16.29], [-4.25, 3.83, 16.81], [0.0, 6.77, 16.81], [1.42, 7.92, 17.33], [-0.0, 6.3, 18.65], [-5.67, 4.51, 19.16], [1.42, 7.45, 19.16], [0.0, 8.6, 19.69], [1.43, 7.01, 21.03], [-4.25, 5.23, 21.5], [0.01, 8.13, 21.51], [-4.26, 3.45, 22.02], [0.02, 7.73, 23.38], [0.01, 5.96, 24.08], [-4.29, 3.14, 23.83], [-5.75, 4.07, 24.47], [-1.42, 2.82, 6.89], [-1.42, 1.03, 7.37], [-2.83, 3.79, 7.45], [-1.42, 5.09, 7.8], [-2.84, 3.54, 9.28], [-2.83, 1.75, 9.76], [-1.42, 4.71, 9.73], [-2.83, 5.85, 10.23], [-1.42, 4.25, 11.58], [-1.42, 2.47, 12.09], [-2.83, 5.41, 12.09], [4.25, 6.56, 12.61], [-2.83, 4.94, 13.93], [-2.83, 3.15, 14.45], [4.25, 6.09, 14.45], [2.83, 7.24, 14.97], [-1.42, 5.62, 16.29], [-1.42, 3.83, 16.81], [2.83, 6.77, 16.81], [-1.42, 2.04, 17.33], [2.83, 6.3, 18.65], [-2.83, 4.51, 19.16], [-1.42, 1.57, 19.16], [-2.83, 2.73, 19.7], [-1.42, 1.12, 21.05], [-1.41, 5.2, 21.54], [-2.83, 2.29, 21.55], [-1.41, 3.42, 22.09], [-2.87, 1.9, 23.49], [2.83, 5.97, 23.85], [-1.4, 3.06, 23.98], [-2.88, 4.2, 24.44], [-3.97, 10.84, 46.87], [-7.0, 4.13, 46.33], [-3.22, 8.09, 44.36], [-3.98, 10.83, 42.52], [-7.0, 4.13, 41.55], [-3.98, 10.86, 39.57], [-7.0, 4.16, 38.59], [-3.22, 8.08, 36.77], [-3.98, 10.83, 34.94], [-7.0, 4.13, 33.96], [-3.98, 10.86, 31.98], [-6.98, 4.13, 31.02], [-3.15, 7.98, 29.06], [-9.5, 4.97, 27.78], [-7.11, 4.43, 26.16], [-1.7, 2.61, 46.87], [0.94, 1.78, 46.33], [4.72, 5.74, 44.36], [-1.71, 2.6, 42.52], [0.94, 1.78, 41.55], [-1.71, 2.62, 39.57], [0.93, 1.8, 38.59], [4.71, 5.73, 36.77], [-1.71, 2.6, 34.94], [0.94, 1.78, 33.96], [-1.71, 2.62, 31.98], [0.94, 1.81, 31.03], [4.66, 5.73, 29.29], [-1.72, 2.38, 27.13], [1.0, 1.63, 27.01], [2.83, 3.79, 46.87], [-5.86, 8.84, 46.33], [-7.75, 6.91, 44.36], [2.83, 3.78, 42.52], [-5.87, 8.84, 41.55], [2.82, 3.8, 39.57], [-5.87, 8.86, 38.59], [-7.76, 6.91, 36.77], [2.83, 3.78, 34.94], [-5.87, 8.84, 33.96], [2.82, 3.8, 31.98], [-5.83, 8.86, 31.06], [-7.55, 6.92, 29.22], [2.84, 3.68, 27.58], [-5.8, 9.31, 26.58], [-5.11, 6.14, 46.87], [-2.46, 5.31, 46.33], [-4.35, 3.39, 44.36], [-5.11, 6.13, 42.52], [-2.46, 5.31, 41.55], [-5.11, 6.15, 39.57], [-2.47, 5.33, 38.59], [-4.36, 3.38, 36.77], [-5.11, 6.13, 34.94], [-2.46, 5.31, 33.96], [-5.11, 6.15, 31.98], [-2.5, 5.3, 30.99], [-4.45, 3.35, 28.97], [-5.12, 6.35, 27.05], [-2.58, 5.06, 26.3], [-0.57, 7.32, 46.87], [2.07, 6.48, 46.33], [0.18, 4.56, 44.36], [-0.57, 7.31, 42.52], [2.07, 6.49, 41.55], [-0.58, 7.33, 39.57], [2.07, 6.51, 38.59], [0.18, 4.55, 36.77], [-0.57, 7.31, 34.94], [2.07, 6.49, 33.96], [-0.58, 7.33, 31.98], [2.03, 6.51, 31.01], [0.06, 4.56, 29.09], [-0.69, 7.27, 26.93], [1.98, 6.23, 26.6]], "relaxed_positions_A": [[-7.09, 8.7, 6.89], [-7.09, 6.91, 7.37], [2.83, 3.79, 7.45], [4.25, 5.09, 7.8], [2.83, 3.54, 9.28], [-8.5, 7.63, 9.76], [4.25, 4.71, 9.73], [2.83, 5.85, 10.23], [-7.09, 10.14, 11.58], [-7.09, 8.35, 12.09], [2.83, 5.41, 12.09], [-7.09, 6.56, 12.61], [2.83, 4.94, 13.93], [2.83, 3.15, 14.45], [-7.09, 6.09, 14.45], [-8.5, 7.24, 14.97], [4.25, 5.62, 16.29], [-7.09, 9.71, 16.81], [-8.5, 6.77, 16.81], [-7.09, 7.92, 17.33], [-8.5, 6.3, 18.65], [2.83, 4.51, 19.16], [-7.09, 7.45, 19.16], [-8.5, 8.6, 19.68], [-7.09, 6.99, 21.02], [4.25, 5.21, 21.49], [-8.51, 8.13, 21.52], [-7.07, 9.3, 21.97], [-8.5, 7.72, 23.44], [-8.5, 5.87, 23.91], [-7.1, 8.96, 23.78], [2.86, 4.17, 24.22], [-4.25, 8.7, 6.89], [-4.25, 6.91, 7.37], [-5.67, 9.67, 7.45], [-4.25, 10.97, 7.8], [-5.67, 9.42, 9.28], [-5.67, 7.63, 9.76], [-4.25, 10.59, 9.73], [-5.67, 11.73, 10.23], [-4.25, 10.14, 11.58], [-4.25, 8.35, 12.09], [-5.67, 11.29, 12.09], [-4.25, 6.56, 12.61], [-5.67, 10.82, 13.93], [-5.67, 9.03, 14.45], [-4.25, 6.09, 14.45], [-5.67, 7.24, 14.97], [-9.92, 5.62, 16.29], [-4.25, 9.71, 16.81], [-5.67, 6.77, 16.81], [-4.25, 7.92, 17.33], [-5.67, 6.3, 18.65], [-5.67, 10.4, 19.16], [-4.25, 7.45, 19.16], [-5.67, 8.61, 19.68], [-4.25, 7.0, 21.0], [-9.92, 5.22, 21.53], [-5.67, 8.13, 21.52], [-4.25, 9.32, 22.02], [-5.67, 7.73, 23.38], [-5.66, 5.93, 24.04], [-4.23, 8.93, 23.83], [-5.67, 9.87, 24.55], [-1.42, 8.7, 6.89], [-1.42, 6.91, 7.37], [-2.83, 9.67, 7.45], [-7.09, 5.09, 7.8], [-2.84, 9.42, 9.28], [-2.83, 7.63, 9.76], [-7.09, 4.71, 9.73], [-8.5, 5.85, 10.23], [-7.09, 4.25, 11.58], [-1.42, 8.35, 12.09], [-8.5, 5.41, 12.09], [-1.42, 6.56, 12.61], [-8.5, 4.94, 13.93], [-2.83, 9.03, 14.45], [-1.42, 6.09, 14.45], [-2.83, 7.24, 14.97], [-7.09, 5.62, 16.29], [-7.09, 3.83, 16.81], [-2.83, 6.77, 16.81], [-1.42, 7.92, 17.33], [-2.83, 6.3, 18.65], [-8.5, 4.51, 19.16], [-1.42, 7.45, 19.16], [-2.83, 8.61, 19.67], [-1.42, 6.98, 21.0], [-7.08, 5.21, 21.54], [-2.83, 8.15, 21.5], [-1.41, 9.29, 21.99], [-2.85, 7.7, 23.36], [-2.89, 5.89, 23.73], [-1.4, 8.83, 23.79], [-2.76, 9.91, 24.44], [1.42, 2.82, 6.89], [-9.92, 6.91, 7.37], [-0.0, 3.79, 7.45], [1.42, 5.09, 7.8], [-0.0, 3.54, 9.28], [0.0, 1.75, 9.76], [1.42, 4.71, 9.73], [-0.0, 5.85, 10.23], [1.42, 4.25, 11.58], [1.42, 2.47, 12.09], [0.0, 5.41, 12.09], [-9.92, 6.56, 12.61], [0.0, 4.94, 13.93], [0.0, 3.15, 14.45], [-9.92, 6.09, 14.45], [0.0, 1.36, 14.97], [1.42, 5.62, 16.29], [1.42, 3.83, 16.81], [0.0, 0.89, 16.81], [1.42, 2.04, 17.33], [0.0, 0.42, 18.65], [0.0, 4.51, 19.16], [1.42, 1.57, 19.16], [-0.01, 2.72, 19.69], [-9.92, 6.99, 21.02], [1.4, 5.21, 21.5], [-0.01, 2.25, 21.56], [1.41, 3.41, 21.98], [0.02, 1.8, 23.47], [-11.29, 5.86, 24.03], [1.43, 3.15, 23.81], [0.01, 4.1, 24.39], [-4.25, 2.82, 6.89], [1.42, 6.91, 7.37], [-5.67, 3.79, 7.45], [-4.25, 5.09, 7.8], [-5.67, 3.54, 9.28], [0.0, 7.63, 9.76], [-4.25, 4.71, 9.73], [-5.67, 5.85, 10.23], [-4.25, 4.25, 11.58], [-4.25, 2.47, 12.09], [-5.67, 5.41, 12.09], [1.42, 6.56, 12.61], [-5.67, 4.94, 13.93], [-5.67, 3.15, 14.45], [1.42, 6.09, 14.45], [0.0, 7.24, 14.97], [-4.25, 5.62, 16.29], [-4.25, 3.83, 16.81], [0.0, 6.77, 16.81], [1.42, 7.92, 17.33], [0.0, 6.3, 18.65], [-5.67, 4.51, 19.16], [1.42, 7.45, 19.16], [0.0, 8.61, 19.68], [1.43, 7.0, 21.01], [-4.26, 5.22, 21.51], [0.01, 8.13, 21.51], [-4.26, 3.44, 22.01], [0.02, 7.7, 23.35], [0.01, 5.91, 23.98], [-4.29, 3.11, 23.83], [-5.75, 4.04, 24.45], [-1.42, 2.82, 6.89], [-1.42, 1.03, 7.37], [-2.83, 3.79, 7.45], [-1.42, 5.09, 7.8], [-2.84, 3.54, 9.28], [-2.83, 1.75, 9.76], [-1.42, 4.71, 9.73], [-2.83, 5.85, 10.23], [-1.42, 4.25, 11.58], [-1.42, 2.47, 12.09], [-2.83, 5.41, 12.09], [4.25, 6.56, 12.61], [-2.83, 4.94, 13.93], [-2.83, 3.15, 14.45], [4.25, 6.09, 14.45], [2.83, 7.24, 14.97], [-1.42, 5.62, 16.29], [-1.42, 3.83, 16.81], [2.83, 6.77, 16.81], [-1.42, 2.04, 17.33], [2.83, 6.3, 18.65], [-2.83, 4.51, 19.16], [-1.42, 1.57, 19.16], [-2.83, 2.73, 19.69], [-1.42, 1.12, 21.03], [-1.4, 5.2, 21.54], [-2.83, 2.28, 21.55], [-1.41, 3.41, 22.07], [-2.86, 1.88, 23.46], [2.83, 5.94, 23.82], [-1.4, 3.05, 23.96], [-2.87, 4.16, 24.44], [-3.99, 10.87, 46.87], [-7.01, 4.15, 46.32], [-3.23, 8.11, 44.36], [-3.99, 10.86, 42.51], [-7.01, 4.15, 41.54], [-3.99, 10.88, 39.56], [-7.02, 4.18, 38.59], [-3.24, 8.1, 36.76], [-3.99, 10.86, 34.93], [-7.01, 4.15, 33.95], [-3.99, 10.88, 31.98], [-7.0, 4.15, 30.99], [-3.2, 8.05, 29.09], [-9.52, 5.04, 27.68], [-7.09, 4.42, 26.13], [-1.72, 2.63, 46.87], [0.93, 1.8, 46.32], [4.7, 5.76, 44.36], [-1.72, 2.62, 42.51], [0.92, 1.8, 41.54], [-1.72, 2.65, 39.56], [0.92, 1.83, 38.59], [4.7, 5.75, 36.76], [-1.72, 2.62, 34.93], [0.92, 1.8, 33.95], [-1.72, 2.65, 31.98], [0.92, 1.83, 31.02], [4.67, 5.72, 29.3], [-1.77, 2.41, 27.17], [0.95, 1.67, 26.91], [2.82, 3.81, 46.87], [-5.88, 8.86, 46.32], [-7.77, 6.94, 44.36], [2.81, 3.8, 42.51], [-5.88, 8.86, 41.54], [2.81, 3.82, 39.56], [-5.88, 8.88, 38.59], [-7.77, 6.93, 36.76], [2.81, 3.8, 34.93], [-5.88, 8.86, 33.95], [2.81, 3.82, 31.98], [-5.84, 8.88, 31.04], [-7.61, 6.95, 29.24], [2.8, 3.69, 27.49], [-5.83, 9.34, 26.56], [-5.12, 6.16, 46.87], [-2.47, 5.33, 46.32], [-4.37, 3.41, 44.36], [-5.12, 6.15, 42.51], [-2.48, 5.33, 41.54], [-5.13, 6.17, 39.56], [-2.48, 5.35, 38.59], [-4.37, 3.4, 36.76], [-5.12, 6.15, 34.93], [-2.48, 5.33, 33.95], [-5.13, 6.17, 31.98], [-2.51, 5.33, 30.95], [-4.46, 3.36, 29.05], [-5.13, 6.42, 26.99], [-2.6, 5.07, 26.29], [-0.59, 7.34, 46.87], [2.06, 6.51, 46.32], [0.17, 4.58, 44.36], [-0.59, 7.33, 42.51], [2.06, 6.51, 41.54], [-0.59, 7.35, 39.56], [2.05, 6.53, 38.59], [0.16, 4.58, 36.76], [-0.59, 7.33, 34.93], [2.06, 6.51, 33.95], [-0.59, 7.35, 31.98], [2.02, 6.53, 30.97], [0.08, 4.53, 29.16], [-0.73, 7.31, 26.86], [1.95, 6.26, 26.57]], "largest_force_eV_per_A": 0.01}, "notes_on_the_results": {"warnings": ["The comparison with measurements had no search of the whole zone, and took every spin–orbit shift from r²SCAN, so it doesn't test how the edges of CaMg₂Bi₂ are found here."]}, "run_times": ["structure search with the learned potential PET-MAD and D3 (267 atoms): 767 s on 16 vCPUs (Intel Xeon).", "r²SCAN+rVV10 potentials and edges of a bulk crystal in our DFT code, 2 runs (4 to 5 atoms): 5 s each on 16 vCPUs (AMD EPYC).", "HSE06 band edges of a bulk crystal in our DFT code, 2 runs (4 to 5 atoms): 6 to 15 s each on 16 vCPUs (AMD EPYC).", "r²SCAN+rVV10 relaxation of a slab in our DFT code, 3 runs (75 to 267 atoms): 67 to 1,629 s each on 16 vCPUs (AMD EPYC, Intel Xeon).", "r²SCAN+rVV10 single point of a slab in our DFT code, 3 runs (75 to 267 atoms): 131 to 668 s each on 16 vCPUs (Intel Xeon).", "HSE06 band edges of CuAlO₂, at listed points and over the zone, in our DFT code (4 atoms): 10 s on 16 vCPUs (Intel Xeon).", "HSE06 band edges of CaMg₂Bi₂, at listed points and over the zone, in our DFT code (5 atoms): 13 s on 16 vCPUs (AMD EPYC).", "HSE06 band edges of CaMg₂Bi₂ over the zone, without and with spin–orbit coupling, each started from r²SCAN, in our DFT code (5 atoms): 109 s on 16 vCPUs (Intel Xeon)."]}